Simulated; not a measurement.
{"material": "I-4 Zr₃Te(100) on F-43m TiCoSb(100)", "family": "metals on semiconductors and insulators", "design": {"substrate": "TiCoSb", "film": "Zr3Te", "fit": 1}, "method": "One abrupt interface between two stoichiometric slabs in vacuum, at 0 K, with the film strained to the substrate. Indices are on the axes of each space group's standard setting. Each crystal was relaxed beforehand in r²SCAN+rVV10 in VASP. The learned potential PET-MAD ranked its faces and endings, and with D3 chose the arrangement, and but for magnetic metals and some other magnets set the film's thinning and inner displacements and each slab's far face, which DFT holds as they are. r²SCAN+rVV10 in our DFT code (PAW, 480 eV, dipole correction) relaxed up to 6 Å on each side of the interface, and the same atoms of each slab alone, for up to three pairs of endings. The values are those of the pair with the highest work of separation less the cost of its two cuts, which is the potential's less what the bare slabs gain in DFT. Band edges are those of the unstrained bulk crystals in HSE06, plus any spin–orbit shift from r²SCAN in VASP, lined up by the atoms' potentials in each slab's middle, and followed to the interface along any field there.", "check_against_measurements": {"summary": "The barriers were compared with published measurements on 249 pairs, whatever face was measured and with a pair's two barriers related by its measured gap, and were 0.45 eV off for electrons and 0.53 for holes (root mean square), with the largest misses on wide gaps. Their differences between two substrates under one metal beat predicting none, though for electrons only narrowly without the gaps of over 5 eV, but those between two metals on one substrate didn't: they were 0.44 eV off against 0.38, though 70% of those measured at 0.2 eV or more had the right sign. The works were compared with those of 62 pairs, mostly from liquid drops on ceramics or glass and then raised by 28% (the median by which the solid metals' calculated surface energies exceed their liquids' measured surface tensions), and were 0.76 J/m² too high on average, most of all on nitrides, SiC and diamond, and their differences were worse than predicting none (1.04 against 0.54 J/m²). The dipole is unchecked. Where two metals' barriers were calculated to differ by 0.65 eV or more, the measured difference was typically a third of that, so a ranking of metals is the calculation's, and may not hold in real contacts. The 25 electron barriers that were calculated at 0.6 eV or less, with 1.5 eV or more for holes, were 0.5 eV too low on average. About a fifth of the library was added after this comparison: most of its magnets, ordered alloys and semimetals, every crystal of over 24 atoms, and those with Pr, Nd or a noble gas. Eleven electron barriers with those metals, seven of them Cr's, were then 0.77 eV off, or 0.43 without Cr on BN, which was 2.2 eV too low. Three more were stopped unfinished.", "properties": {"electron barrier": {"bar": "missed, with an error in a change of substrate of 0.63 eV, against a bar of 0.40 and 1.31 for predicting no change", "least_change_taken_as_resolved": "0.65 eV"}, "hole barrier": {"bar": "missed, with an error in a change of substrate of 0.80 eV, against a bar of 0.40 and 1.71 for predicting no change", "least_change_taken_as_resolved": "0.8 eV"}}, "failed": {"a barrier's change between two metals on one substrate": "an error of 0.44 eV, against a bar of 0.40 and 0.38 for predicting no change", "work of separation": "an error in a change of 1.04 J/m², against a bar of 0.45 and 0.54 for predicting no change"}}, "known_limit": "Against measurements of liquid metals on crystals with a gap, this method's works of separation did worse than predicting no change. They are those of ideal, clean faces, and can be many times the measured ones, above all on diamond, SiC and nitrides. Our DFT code often warns that a k-mesh, which is shifted off Γ, lacks the crystal's symmetry. For 107 bulk crystals with that warning, the HSE06 gaps were within 0.1 eV of VASP's. Its effect on the slabs is untested.", "warnings": ["Nothing tests how far the two crystals would react in time, or whether this interface could be grown. Other faces, endings or oxygen contents can give very different values."], "caution": "Some of these results are doubtful; see the notes after them.", "substrate": {"formula": "TiCoSb", "space_group": "F-43m", "lattice_lengths_A": [5.84, 5.84, 5.84], "face": "(100)", "cells_in_the_ending": 2, "outer_planes_before_relaxing": "Co, Ti₂Sb₂ at 1.5 Å, Co₂ at 2.9 Å", "on_the_relaxed_bare_face": "each element's outermost atom lies at a depth of 0.0 Å for Co, 1.0 Å for Sb and 1.2 Å for Ti", "hse06_gap_eV": 1.4, "r2scan_rvv10_gap_without_spin_orbit_coupling_eV": 1.21, "spin_orbit_coupling_included": true, "bare_ionisation_energy_eV": 4.64, "bare_electron_affinity_eV": 3.24}, "film": {"formula": "Zr3Te", "space_group": "I-4", "lattice_lengths_A": [11.365, 11.365, 5.649], "face": "(100)", "cells_in_the_ending": 1, "outer_planes_before_relaxing": "Zr₂, ZrTe at 0.9 Å, ZrTe at 1.5 Å, Zr₂ at 2.2 Å", "on_the_relaxed_bare_face": "each element's outermost atom lies at a depth of 0.0 Å for Zr and 0.2 Å for Te", "note": "The lattice lengths are the unstrained crystal's, and the bare levels the strained film's.", "bare_work_function_eV": 3.27}, "fit": "1 cell of Zr₃Te(100) on 4 of TiCoSb(100), with [001] along [001], in 68.2 Å² and 144 atoms; the film is strained by +3.4% and +2.8% in the plane and −2.7% along its normal", "values": {"electron_barrier_eV": 0.35, "hole_barrier_eV": 1.05, "work_of_separation_J_per_m2": 2.94, "shortest_distance_across_A": 2.5, "interface_dipole_eV": -0.32}, "standard_errors": {}, "definitions": {"electron_barrier_eV": "The substrate's conduction edge less the Fermi level.", "hole_barrier_eV": "The Fermi level less the substrate's valence edge.", "work_of_separation_J_per_m2": "The energy to part the interface into two relaxed slabs, with the film still strained.", "shortest_distance_across_A": "The shortest distance between an atom of the substrate and one of the film.", "interface_dipole_eV": "How far joining raises the film's levels against the substrate's, from where a common vacuum level puts them."}, "search": ["the learned potential PET-MAD, with D3's dispersion, relaxed 48 placings of 3 pairs of endings, and has a work of separation of 2.96 J/m² for this one", "TiCoSb(100) is made neutral by a partly filled outer plane, and ends, before relaxing and in 2 cells of its face, in Co, Ti₂Sb₂ at 1.5 Å, Co₂ at 2.9 Å", "Zr₃Te ends, before relaxing and in one cell of its face, in Zr₂, ZrTe at 0.9 Å, ZrTe at 1.5 Å, Zr₂ at 2.2 Å"], "other_endings": ["in the same DFT with Zr₃Te ending in Zr, ZrTe at 0.7 Å, Zr at 0.9 Å, ZrTe at 1.6 Å, which ranks 0.21 J/m² behind: electron barrier 0.43 eV, hole barrier 0.97 eV, dipole −0.45 eV and work of separation 2.72 J/m², with a bare work function of 3.22 eV for Zr₃Te and Te–Co nearest across (its joined cell's furthest atom, of Zr, moved 0.76 Å; less sure, for states deep in a bare slab's gap)", "in the same DFT with Zr₃Te ending in ZrTe, Zr at 0.8 Å, Zr₂ at 1.4 Å, ZrTe at 2.1 Å, which ranks 0.29 J/m² behind: electron barrier 0.42 eV, hole barrier 0.98 eV, dipole −0.04 eV and work of separation 2.72 J/m², with a bare work function of 3.62 eV for Zr₃Te and Zr–Co nearest across (its joined cell's furthest atom, of Co, moved 1.29 Å; less sure, for states deep in a bare slab's gap, a rearranged joined cell and the start of a reaction or of mixing)"], "bonding": "shortest distance across 2.50 Å (Zr–Co, the film's atom first); contacts within 1.17 times their covalent radii and 0.7 Å of both atoms' shortest: Zr–Co 7.3 per nm² at 2.50–3.08 Å, Te–Co 2.9 per nm² at 2.58–2.67 Å, Zr–Ti 7.3 per nm² at 2.85–3.38 Å, Te–Ti 2.9 per nm² at 2.91–3.18 Å, Zr–Sb 8.8 per nm² at 2.92–3.38 Å", "structure": {"cell_A": [[4.129, 4.129, 0.0], [-8.258, 8.258, 0.0], [0.0, 0.0, 53.76]], "symbols": "Co Ti Sb Ti Sb Co Co Ti Sb Ti Sb Co Co Ti Sb Ti Sb Co Co Ti Sb Ti Sb Co Co Ti Sb Ti Sb Co Co Ti Sb Ti Sb Co Co Ti Sb Ti Sb Co Co Ti Sb Ti Sb Co Co Ti Sb Ti Sb Co Co Ti Sb Ti Sb Co Co Ti Sb Ti Sb Co Co Ti Sb Ti Sb Co Co Ti Sb Ti Sb Co Co Ti Sb Ti Sb Co Co Ti Sb Ti Sb Co Co Ti Sb Ti Sb Co Zr Zr Te Zr Zr Te Zr Zr Zr Zr Te Zr Zr Te Zr Zr Zr Zr Te Zr Zr Te Zr Zr Zr Zr Te Zr Zr Te Zr Zr Zr Zr Te Zr Zr Te Zr Zr Zr Zr Te Zr Zr Te Zr Zr", "substrate_atoms": 96, "positions_from_the_learned_potential_A": [[0.0, 6.2, 7.28], [-1.87, 6.2, 8.57], [-0.0, 3.93, 8.32], [1.87, 6.2, 8.57], [-0.0, 0.21, 8.32], [-2.07, 4.13, 9.91], [2.06, 4.13, 9.91], [-8.26, 8.26, 11.32], [2.06, 6.19, 11.39], [0.0, 4.13, 11.32], [-2.06, 6.19, 11.39], [0.0, 6.19, 12.81], [0.0, 2.06, 12.81], [-2.06, 6.19, 14.27], [0.0, 4.13, 14.27], [2.06, 6.19, 14.27], [0.0, 0.0, 14.27], [-2.06, 4.13, 15.73], [2.06, 4.13, 15.73], [-0.0, 0.0, 17.19], [2.06, 6.19, 17.19], [0.0, 4.13, 17.19], [-2.06, 6.19, 17.19], [0.0, 6.19, 18.65], [0.0, 2.06, 18.65], [2.06, 2.06, 20.11], [0.0, 4.13, 20.11], [-2.06, 2.06, 20.11], [0.0, 0.0, 20.11], [-2.06, 4.13, 21.57], [2.06, 4.13, 21.57], [-0.0, 0.0, 23.03], [-2.06, 2.06, 23.03], [0.0, 4.13, 23.03], [2.06, 2.06, 23.03], [0.0, 6.19, 24.49], [0.0, 2.06, 24.49], [-6.19, 10.31, 25.93], [-0.01, 4.12, 25.91], [2.05, 6.2, 25.92], [-4.13, 12.38, 25.9], [-2.04, 4.19, 27.4], [2.03, 4.1, 27.38], [4.08, 4.1, 28.72], [1.97, 6.19, 28.8], [-0.07, 4.1, 28.78], [-6.17, 10.25, 28.83], [-0.09, 1.84, 30.19], [-4.13, 10.33, 7.28], [-6.0, 10.33, 8.57], [-4.13, 8.06, 8.32], [-2.26, 10.33, 8.57], [-4.13, 4.34, 8.32], [-6.19, 8.26, 9.91], [-2.07, 8.26, 9.91], [-4.13, 4.13, 11.32], [-2.07, 10.32, 11.39], [-4.13, 8.26, 11.32], [-6.19, 10.32, 11.39], [-4.13, 10.32, 12.81], [-4.13, 6.19, 12.81], [-6.19, 10.32, 14.27], [-4.13, 8.26, 14.27], [-6.19, 6.19, 14.27], [-4.13, 4.13, 14.27], [-6.19, 8.26, 15.73], [-2.06, 8.26, 15.73], [-4.13, 4.13, 17.19], [-6.19, 6.19, 17.19], [-4.13, 8.26, 17.19], [-6.19, 10.32, 17.19], [-4.13, 10.32, 18.65], [-4.13, 6.19, 18.65], [-2.06, 6.19, 20.11], [-4.13, 8.26, 20.11], [-6.19, 6.19, 20.11], [-4.13, 4.13, 20.11], [-6.19, 8.26, 21.57], [-2.06, 8.26, 21.57], [-4.13, 4.13, 23.03], [-6.19, 6.19, 23.03], [-4.13, 8.26, 23.03], [-2.06, 6.19, 23.03], [-4.13, 10.32, 24.49], [-4.13, 6.19, 24.49], [-2.05, 6.21, 26.0], [-4.12, 8.25, 25.94], [-6.19, 6.19, 25.96], [-4.12, 4.14, 25.94], [-6.18, 8.21, 27.39], [-2.07, 8.27, 27.42], [-4.06, 4.28, 28.81], [-2.14, 10.28, 28.97], [-4.1, 8.18, 28.82], [-1.89, 6.28, 29.04], [-4.1, 6.18, 30.23], [3.57, 4.36, 46.48], [-1.42, 3.01, 46.05], [1.53, 2.23, 46.27], [-2.94, 9.03, 45.77], [-6.15, 7.76, 45.1], [-0.19, 7.64, 45.37], [1.07, 4.81, 44.83], [-2.36, 5.73, 44.36], [-4.63, 10.77, 43.93], [-0.18, 1.74, 43.71], [-3.99, 7.97, 43.22], [-1.36, 9.45, 43.17], [1.05, 7.14, 42.61], [-0.48, 4.54, 42.41], [-6.8, 8.19, 41.91], [2.31, 3.92, 41.63], [-2.6, 6.2, 41.28], [-3.53, 9.57, 40.77], [-0.69, 8.41, 40.51], [-0.73, 2.43, 40.45], [0.16, 5.64, 39.7], [-6.2, 9.86, 39.64], [-5.1, 6.98, 39.39], [-4.29, 12.09, 38.87], [-2.52, 4.58, 38.48], [-2.36, 7.84, 38.21], [2.22, 5.94, 37.67], [0.75, 3.31, 37.59], [-5.15, 9.19, 37.01], [-2.52, 10.69, 36.94], [-0.63, 6.13, 36.42], [-3.87, 5.95, 36.14], [3.63, 4.15, 35.82], [-1.49, 3.41, 35.27], [1.41, 2.23, 35.05], [-2.77, 8.59, 34.93], [-5.97, 7.71, 34.18], [-0.0, 7.74, 34.05], [1.03, 4.87, 33.86], [-2.3, 5.91, 33.25], [-4.57, 10.7, 33.13], [-0.26, 1.45, 32.88], [-3.89, 8.02, 32.05], [-1.37, 9.47, 32.14], [0.56, 6.77, 31.3], [-0.75, 4.06, 31.64], [-6.66, 8.27, 31.11], [2.12, 3.93, 30.98]], "relaxed_positions_A": [[0.0, 6.2, 7.28], [-1.87, 6.2, 8.57], [-0.0, 3.93, 8.32], [1.87, 6.2, 8.57], [-0.0, 0.21, 8.32], [-2.07, 4.13, 9.91], [2.06, 4.13, 9.91], [-8.26, 8.26, 11.32], [2.06, 6.19, 11.39], [0.0, 4.13, 11.32], [-2.06, 6.19, 11.39], [0.0, 6.19, 12.81], [0.0, 2.06, 12.81], [-2.06, 6.19, 14.27], [0.0, 4.13, 14.27], [2.06, 6.19, 14.27], [0.0, 0.0, 14.27], [-2.06, 4.13, 15.73], [2.06, 4.13, 15.73], [0.0, 0.0, 17.19], [2.06, 6.19, 17.19], [0.0, 4.13, 17.19], [-2.06, 6.19, 17.19], [0.0, 6.19, 18.65], [0.0, 2.06, 18.65], [2.06, 2.06, 20.11], [0.0, 4.13, 20.11], [-2.06, 2.06, 20.11], [0.0, 0.0, 20.11], [-2.06, 4.13, 21.57], [2.06, 4.13, 21.57], [0.0, 0.0, 23.03], [-2.06, 2.06, 23.03], [0.0, 4.13, 23.03], [2.06, 2.06, 23.03], [0.0, 6.19, 24.49], [0.0, 2.06, 24.49], [-6.2, 10.31, 25.95], [-0.01, 4.13, 25.93], [2.06, 6.21, 25.95], [-4.14, 12.38, 25.93], [-2.04, 4.21, 27.4], [2.03, 4.11, 27.4], [4.08, 4.12, 28.78], [1.98, 6.22, 28.83], [-0.05, 4.11, 28.84], [-6.14, 10.26, 28.85], [-0.06, 1.95, 30.2], [-4.13, 10.33, 7.28], [-6.0, 10.33, 8.57], [-4.13, 8.06, 8.32], [-2.26, 10.33, 8.57], [-4.13, 4.34, 8.32], [-6.19, 8.26, 9.91], [-2.07, 8.26, 9.91], [-4.13, 4.13, 11.32], [-2.07, 10.32, 11.39], [-4.13, 8.26, 11.32], [-6.19, 10.32, 11.39], [-4.13, 10.32, 12.81], [-4.13, 6.19, 12.81], [-6.19, 10.32, 14.27], [-4.13, 8.26, 14.27], [-6.19, 6.19, 14.27], [-4.13, 4.13, 14.27], [-6.19, 8.26, 15.73], [-2.06, 8.26, 15.73], [-4.13, 4.13, 17.19], [-6.19, 6.19, 17.19], [-4.13, 8.26, 17.19], [-6.19, 10.32, 17.19], [-4.13, 10.32, 18.65], [-4.13, 6.19, 18.65], [-2.06, 6.19, 20.11], [-4.13, 8.26, 20.11], [-6.19, 6.19, 20.11], [-4.13, 4.13, 20.11], [-6.19, 8.26, 21.57], [-2.06, 8.26, 21.57], [-4.13, 4.13, 23.03], [-6.19, 6.19, 23.03], [-4.13, 8.26, 23.03], [-2.06, 6.19, 23.03], [-4.13, 10.32, 24.49], [-4.13, 6.19, 24.49], [-2.06, 6.21, 26.0], [-4.12, 8.26, 25.95], [-6.19, 6.18, 25.98], [-4.13, 4.14, 25.95], [-6.19, 8.21, 27.4], [-2.08, 8.26, 27.42], [-4.06, 4.3, 28.85], [-2.17, 10.28, 28.97], [-4.12, 8.16, 28.86], [-1.91, 6.28, 29.03], [-4.11, 6.16, 30.27], [3.59, 4.33, 46.5], [-1.41, 2.98, 46.08], [1.55, 2.2, 46.29], [-2.92, 8.99, 45.79], [-6.13, 7.72, 45.12], [-0.17, 7.6, 45.4], [1.09, 4.78, 44.86], [-2.35, 5.7, 44.39], [-4.62, 10.74, 43.95], [-0.16, 1.71, 43.74], [-3.97, 7.93, 43.24], [-1.34, 9.42, 43.2], [1.07, 7.11, 42.64], [-0.47, 4.51, 42.44], [-6.79, 8.16, 41.94], [2.33, 3.88, 41.66], [-2.59, 6.16, 41.3], [-3.52, 9.54, 40.8], [-0.67, 8.37, 40.53], [-0.71, 2.4, 40.47], [0.17, 5.61, 39.72], [-6.19, 9.83, 39.66], [-5.09, 6.94, 39.41], [-4.27, 12.06, 38.9], [-2.5, 4.54, 38.51], [-2.34, 7.8, 38.23], [2.24, 5.9, 37.7], [0.77, 3.28, 37.62], [-5.13, 9.15, 37.04], [-2.51, 10.66, 36.97], [-0.61, 6.1, 36.44], [-3.86, 5.92, 36.16], [3.65, 4.08, 35.81], [-1.48, 3.37, 35.27], [1.43, 2.18, 35.08], [-2.81, 8.57, 34.95], [-5.97, 7.66, 34.19], [-0.03, 7.71, 34.1], [1.07, 4.83, 33.9], [-2.34, 5.9, 33.2], [-4.57, 10.72, 33.13], [-0.22, 1.46, 32.87], [-3.9, 8.03, 32.03], [-1.34, 9.42, 32.18], [0.53, 6.78, 31.31], [-0.74, 4.07, 31.67], [-6.65, 8.26, 31.09], [2.12, 3.97, 31.0]], "largest_force_eV_per_A": 0.024}, "notes_on_the_results": {"warnings": ["Alone, the slab of TiCoSb has states deep in its gap, as a face that isn't fully reconstructed does. Its bare levels, the dipole and the work may therefore be far from a real surface's, and so may the line-up where the crystals hardly bond."]}, "run_times": ["structure search with the learned potential PET-MAD and D3 (144 atoms): 273 s on 16 vCPUs (Intel Xeon).", "r²SCAN+rVV10 potentials and edges of a bulk crystal in our DFT code (3 atoms): 10 s on 16 vCPUs (Intel Xeon).", "HSE06 band edges of a bulk crystal in our DFT code (3 atoms): 9 s on 16 vCPUs (AMD EPYC).", "r²SCAN+rVV10 relaxation of a slab in our DFT code, 7 runs (48 to 144 atoms): 98 to 998 s each on 16 vCPUs (AMD EPYC).", "r²SCAN+rVV10 single point of a slab in our DFT code, 3 runs (144 atoms): 345 to 446 s each on 60 vCPUs (AMD EPYC).", "r²SCAN+rVV10 single point of a slab in our DFT code, 4 runs (48 to 96 atoms): 59 to 151 s each on 16 vCPUs (AMD EPYC, Intel Xeon)."]}